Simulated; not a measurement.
{"series": "The (10-10) films of Cu2Al3 (D513) with both faces ending in Al", "what_changes": "the thickness", "about": "These values are gathered from the members' own records, and the series may have further members that aren't given here. A pair of members is compared in the methods that have both. The methods disagree on it if two put it in opposite orders, each by more than any stated margin, and it's otherwise too close to tell if one is within that margin. Signs are counted likewise. A percentage is null where the mean size is within the margin. Agreement between methods doesn't show that they're right.", "quantities": [{"quantity": "the ballistic conductance per area along [1-210], in 1/(fΩ m²)", "methods_and_checks": ["Plane-wave DFT in VASP, for perfect, free-standing cuts through the crystal, relaxed in r²SCAN in their shortest repeat, and scaled to each other method's lattice. Sizes are nominal. The ballistic conductance counts the open channels at 300 K, and isn't a resistivity. It hasn't been checked against measurements."], "members": [{"member": "0.43 nm, of Al4Cu2", "r²SCAN": 1.24, "PBEsol": 1.24, "RPBE": 1.19}, {"member": "0.78 nm, of Al7Cu4", "r²SCAN": 0.899, "PBEsol": 0.93, "RPBE": 0.918}, {"member": "1.14 nm, of Al10Cu6", "r²SCAN": 0.598, "PBEsol": 0.615, "RPBE": 0.595}, {"member": "1.84 nm, of Al16Cu10", "r²SCAN": 0.605, "PBEsol": 0.616, "RPBE": 0.594}, {"member": "2.91 nm, of Al25Cu16", "r²SCAN": 0.526, "PBEsol": 0.549, "RPBE": 0.56}], "agreement": {"margin": 0.02, "all methods": {"on_each_member's_sign": {"agree": 5, "disagree": 0}, "on_each_pair's_order": {"agree": 9, "disagree": 0, "too_close_to_tell": 1}}, "PBEsol against r²SCAN": {"on_each_member's_sign": {"agree": 5, "disagree": 0}, "on_each_pair's_order": {"agree": 9, "disagree": 0, "too_close_to_tell": 1}, "mean_difference": 0.0164, "mean_absolute_difference_as_percent_of_the_mean_size": 2.1, "mean_absolute_difference_in_changes_between_members_as_percent_of_their_mean_size": 4.3}, "RPBE against r²SCAN": {"on_each_member's_sign": {"agree": 5, "disagree": 0}, "on_each_pair's_order": {"agree": 9, "disagree": 0, "too_close_to_tell": 1}, "mean_difference": -0.0022, "mean_absolute_difference_as_percent_of_the_mean_size": 3.0, "mean_absolute_difference_in_changes_between_members_as_percent_of_their_mean_size": 11.5}}}, {"quantity": "the ballistic conductance per area along [0001], in 1/(fΩ m²)", "methods_and_checks": ["Plane-wave DFT in VASP, for perfect, free-standing cuts through the crystal, relaxed in r²SCAN in their shortest repeat, and scaled to each other method's lattice. Sizes are nominal. The ballistic conductance counts the open channels at 300 K, and isn't a resistivity. It hasn't been checked against measurements."], "members": [{"member": "0.43 nm, of Al4Cu2", "r²SCAN": 0.777, "PBEsol": 0.803, "RPBE": 0.779}, {"member": "0.78 nm, of Al7Cu4", "r²SCAN": 0.505, "PBEsol": 0.52, "RPBE": 0.496}, {"member": "1.14 nm, of Al10Cu6", "r²SCAN": 0.32, "PBEsol": 0.345, "RPBE": 0.365}, {"member": "1.84 nm, of Al16Cu10", "r²SCAN": 0.4, "PBEsol": 0.409, "RPBE": 0.401}, {"member": "2.91 nm, of Al25Cu16", "r²SCAN": 0.354, "PBEsol": 0.372, "RPBE": 0.391}], "agreement": {"margin": 0.02, "all methods": {"on_each_member's_sign": {"agree": 5, "disagree": 0}, "on_each_pair's_order": {"agree": 9, "disagree": 0, "too_close_to_tell": 1}}, "PBEsol against r²SCAN": {"on_each_member's_sign": {"agree": 5, "disagree": 0}, "on_each_pair's_order": {"agree": 10, "disagree": 0}, "mean_difference": 0.0186, "mean_absolute_difference_as_percent_of_the_mean_size": 3.9, "mean_absolute_difference_in_changes_between_members_as_percent_of_their_mean_size": 4.1}, "RPBE against r²SCAN": {"on_each_member's_sign": {"agree": 5, "disagree": 0}, "on_each_pair's_order": {"agree": 9, "disagree": 0, "too_close_to_tell": 1}, "mean_difference": 0.0152, "mean_absolute_difference_as_percent_of_the_mean_size": 4.0, "mean_absolute_difference_in_changes_between_members_as_percent_of_their_mean_size": 13.5}}}, {"quantity": "the excess energy over the bulk and any surplus element, for the nominal surface, as a mean of both faces, in J/m²", "methods_and_checks": ["Plane-wave DFT in VASP, for perfect, free-standing cuts through the crystal, relaxed in r²SCAN in their shortest repeat, and scaled to each other method's lattice. Sizes are nominal. The ballistic conductance counts the open channels at 300 K, and isn't a resistivity. It hasn't been checked against measurements."], "members": [{"member": "0.43 nm, of Al4Cu2", "r²SCAN": 1.36, "PBEsol": 1.36, "RPBE": 1.07}, {"member": "0.78 nm, of Al7Cu4", "r²SCAN": 1.45, "PBEsol": 1.43, "RPBE": 1.15}, {"member": "1.14 nm, of Al10Cu6", "r²SCAN": 1.44, "PBEsol": 1.42, "RPBE": 1.13}, {"member": "1.84 nm, of Al16Cu10", "r²SCAN": 1.42, "PBEsol": 1.4, "RPBE": 1.11}, {"member": "2.91 nm, of Al25Cu16", "r²SCAN": 1.42, "PBEsol": 1.4, "RPBE": 1.11}], "agreement": {"margin": 0.03, "all methods": {"on_each_member's_sign": {"agree": 5, "disagree": 0}, "on_each_pair's_order": {"agree": 4, "disagree": 0, "too_close_to_tell": 6}}, "PBEsol against r²SCAN": {"on_each_member's_sign": {"agree": 5, "disagree": 0}, "on_each_pair's_order": {"agree": 4, "disagree": 0, "too_close_to_tell": 6}, "mean_difference": -0.016, "mean_absolute_difference_as_percent_of_the_mean_size": 1.1, "mean_absolute_difference_in_changes_between_members_as_percent_of_their_mean_size": 20.0}, "RPBE against r²SCAN": {"on_each_member's_sign": {"agree": 5, "disagree": 0}, "on_each_pair's_order": {"agree": 4, "disagree": 0, "too_close_to_tell": 6}, "mean_difference": -0.304, "mean_absolute_difference_as_percent_of_the_mean_size": 21.4, "mean_absolute_difference_in_changes_between_members_as_percent_of_their_mean_size": 25.0}}}]}